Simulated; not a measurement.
{"formula": "Y3Bi5O12", "space_group": "I-43m", "property": "orbital make-up of the electronic states", "method": {"name": "r²SCAN, with Löwdin's projections of the states", "program": "our DFT code", "known_error": "In our tests on 61 crystals, our DFT code and VASP agreed within 0.05 eV on a centre and 1 point on a share nine times in ten, but another choice of orbitals often changes a share by 10 to 60% of itself, and typically moves a centre by 0.1 eV, or by 0.3 for an early metal's d and 0.7 for a metal's p."}, "notes": ["Our DFT code projects the states on free atoms' orbitals, made orthogonal by Löwdin's method, and our own script averages over energy, so counts and shares are approximate.", "A shell's centre is the mean energy of the middle 80% of its filled states, over all its element's atoms, and its marks are the means around their 10% and 90% points. Its count includes its share of the bonds, so a formally empty shell has one too.", "What a shell has below the lowest energy that is counted, as in the 2s bands of N, O and F, is left out, so its count can be short.", "Energies are from the valence-band top, and states are counted down to −12 eV, or −17 for Bi 6s. A shell may have gaps between its marks, so its centre is a mean and needn't be a level. Weight in a distant band can pull a mark far out, and the centre too.", "The shares of the highest filled and the lowest empty state are means over any states that are degenerate with them. Those within 0.3 eV can differ, since a flatter band nearby can outweigh that state.", "The rest of the states lies in shells that aren't named, such as most elements' outer s, or in no orbital, as between the atoms. Most metals' empty p shells aren't projected on, so their neighbours' counts and shares take in part of that weight.", "The d shell of Y is wide enough to take in part of the neighbours' states, so its weight in the filled states can be too high.", "These states are calculated without spin–orbit coupling, which would split Bi 6p.", "The remaining notes are on the crystal's structure and ground state.", "With spin–orbit coupling a gap in r²SCAN is usually too narrow, so it needn't be nearer the real one than the gap without."], "caution": "The crystal's structure or ground state is in some doubt; see the notes after the results.", "values": {"filled_shells": {"Y 4d": {"electrons_per_atom": 1.1, "centre_eV": -2.51, "lower_mark_eV": -4.4, "upper_mark_eV": -0.9}, "Bi 6s": {"electrons_per_atom": 1.6, "centre_eV": -7.99, "lower_mark_eV": -9.5, "upper_mark_eV": -1.2}, "Bi 6p": {"electrons_per_atom": 1.6, "centre_eV": -2.95, "lower_mark_eV": -4.6, "upper_mark_eV": -0.6}, "O 2p": {"electrons_per_atom": 5.0, "centre_eV": -1.95, "lower_mark_eV": -4.3, "upper_mark_eV": -0.5}}, "shares_within_0.3_eV_of_the_valence_band_top_percent": {"O 2p": 74, "Bi 6p": 12, "Bi 6s": 11, "Y 4d": 1, "the rest": 2}, "shares_within_0.3_eV_of_the_conduction_band_bottom_percent": {"Bi 6p": 51, "O 2p": 23, "Bi 6s": 7, "Y 4d": 4, "the rest": 14}, "shares_of_the_highest_filled_state_percent": {"O 2p": 77, "Bi 6p": 12, "Bi 6s": 9, "the rest": 2}, "shares_of_the_lowest_empty_state_percent": {"Bi 6p": 53, "O 2p": 20, "Bi 6s": 7, "Y 4d": 5, "the rest": 15}}, "structure": {"cell": {"a": 10.988}, "sites": [["Y", "12d", 0.25, 0.5, 0], ["Bi", "8c", 0.2387, 0.2387, 0.2387], ["Bi", "12e", 0.282, 0, 0], ["O", "24g", 0.1052, 0.1052, 0.3976], ["O", "24g", 0.1379, 0.1379, 0.6541]], "relaxed_in": "r²SCAN", "starting_structure": "a guess, made by putting other elements into another crystal's structure, and relaxing or resizing it with learned potentials"}, "ground_state": {"method": "r²SCAN", "program": "our DFT code", "energy_above_hull_meV_per_atom": 0, "magnetic_order": "none"}, "notes_on_the_results": {"notes": ["The remaining notes are on the crystal's structure and ground state.", "The ground state's band edges weren't searched for again with spin–orbit coupling, so its gap with that may be too wide.", "Without spin–orbit coupling, a wide gap in r²SCAN of an oxide of Bi is typically within about 10% of the measured edge of absorption."]}, "run_times": {"this_property": ["Our DFT code, r²SCAN single point with density of states (40 atoms, 4×4×4 k-mesh, 7×7×7 k-mesh for the density of states): 65 s on 16 vCPUs (AMD EPYC)."]}}